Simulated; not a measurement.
{"property": "nucleation of a metal on a surface: a small cluster, flat against heaped", "metal": "Bi", "atoms": 6, "substrate": "Ta(110)", "series": ["Bi clusters on Ta(110), by the number of atoms", "Clusters of 6 atoms on Ta(110), by the metal", "Clusters of 6 Bi atoms, by the substrate"], "slab": "The slab was cut from the bulk crystal, and its lowest 48 atoms are held. Its cell has 96 atoms.", "method": "Plane-wave PAW DFT, with a dipole correction, a 3×3 k-mesh and 0.15 eV of Gaussian smearing, from which the energies are extrapolated to none. r²SCAN+rVV10 (cutoff 450 eV) chose the structures. RPBE (420 eV) and PBEsol (420 eV) relaxed those again wherever they give a value, with no wider search. Each of these has its own lattice constant. In the DFT code each final energy had a search for lower electronic states with collinear spins, which doesn't try every magnetic order. There is no spin–orbit, zero-point or thermal term, and no vibrations were calculated. The free atom is in each method's lowest state, which needn't be the real atom's.", "search": "The learned potentials PET-MAD-S v1.6.0 and PET-OMat-S v1.0.0 (with D3) relaxed 240 random, grown and altered starts, and any that split or came within 4.3 Å of its periodic image was dropped. r²SCAN+rVV10 at 450 eV on a 2×2 k-mesh shifted off Γ began to relax 15 of their low structures, and went on with 7, of which 3 had the full settings. A potential also chose some of the relaxations' steps, but every structure here ends on DFT's own forces (at most 0.06 eV/Å, or 0.08 in the other relaxed methods).", "definitions": "A cluster is heaped if an atom sits on top of others, or stands over 1.2 Å above one and clearly further from the slab, so an upright one counts. Any other is called flat, and can be tilted, puckered or even three-dimensional. Either may be a saddle. One under which a bond of the slab has parted counts apart, as reacted. Reactions, alloying and defects weren't searched for. But for their difference, the energies are of the lower of flat and heaped, and a positive binding is a gain.", "known_errors": "This method missed our own marks against measurements. In r²SCAN+rVV10, dimers' binding on metals had a median error of 47% (0.09 eV; always guessing the measured median gives 34%), too strong in 6 of 14, with the right sign in 10 of 11 changes over 0.1 eV. Lone atoms' binding, nearly all on metals, had a median error of 26% (0.53 eV; always guessing the measured median gives 15%), too strong in 21 of 26, with the right sign in 48 of 62 changes over 0.1 eV. Whether the flat cluster of six is the lower gave the observed wetting in 50 of 59 pairs, and wrongly said 'wets' in 9 and 'does not wet' in 0, while guessing that metals alone are wetted gets 50. No nitride, silica or passivated face was among these. A search of twice the effort from another seed, on 25 random pairs of this sort, ended over 0.1 eV lower for 8 of 129 structures and as much higher for 1 (by at most 1.2 eV, or 11% of that one's binding against free atoms). It found 6 forms that the first hadn't, and missed 3. With a denser mesh (and a metal one layer thicker) or a wider sheet, the binding per atom of 12 clusters of four against free atoms moved by at most 0.09 eV (2%). Heaped less flat moved by at most 0.11 eV (10% of its mean size), but for one case whose new search missed the lowest heap, by 2.0 eV.", "doubts": ["Some of these results are doubtful; see the notes after them."], "energies_eV": {"heaped less flat, for the whole cluster (positive if flat is lower)": {"r²SCAN+rVV10": 5.17, "RPBE": 4.34, "PBEsol": 4.88}, "binding per atom, against lone adatoms": {"r²SCAN+rVV10": 0.01, "RPBE": -0.03, "PBEsol": 0.05}, "binding of the last atom, against a lone adatom": {"r²SCAN+rVV10": -0.14, "RPBE": -0.19, "PBEsol": -0.05}, "binding per atom, against free atoms": {"r²SCAN+rVV10": 4.25, "RPBE": 3.59, "PBEsol": 4.46}, "binding against two clusters, of 4 and 2 atoms": {"r²SCAN+rVV10": -0.23, "RPBE": -0.3, "PBEsol": -0.17}, "binding against two clusters, of 3 and 3 atoms": {"r²SCAN+rVV10": -0.26, "RPBE": -0.33, "PBEsol": -0.21}}, "agreement_on_the_sign": {"heaped less flat, for the whole cluster (positive if flat is lower)": "all 3 methods agree", "binding per atom, against lone adatoms": "too close to tell, as a value is within 0.04 eV of zero"}, "structures_in_r²SCAN+rVV10": {"surface_cell_ang": [[11.41, -8.07], [7.61, 10.76]], "flat": {"shape": "planar", "raised_atoms": 0, "distances_between_neighbours_ang": [3.19, 3.19, 3.26, 3.27, 3.32, 3.32], "each_atom's_nearest_in_the_slab_ang": ["Ta 2.92, Ta 3.05, Ta 3.23", "Ta 2.85, Ta 2.99, Ta 3.07", "Ta 2.82, Ta 3.11, Ta 3.20", "Ta 2.92, Ta 3.05, Ta 3.23", "Ta 2.85, Ta 2.99, Ta 3.07", "Ta 2.82, Ta 3.11, Ta 3.20"], "heights_over_the_clean_slab's_highest_atom_but_H_ang": [2.52, 2.35, 2.43, 2.52, 2.35, 2.43], "largest_move_of_a_slab_atom_but_H_ang": 0.19, "bader_charge_e": -2.19, "atoms'_Hirshfeld_moments_muB": [0.0, 0.0, 0.0, 0.0, 0.0, 0.0], "moment_of_the_cell_muB": 0.0, "work_function_eV": 4.56, "binding_within_the_cluster_lifted_off_and_frozen_eV": 6.6, "binding_of_that_frozen_cluster_to_the_slab_eV": 18.9, "distance_to_its_periodic_image_ang": 5.5, "atoms_from_its_middle_ang": ["Bi -1.94 1.57 0.08", "Bi -5.12 1.34 -0.08", "Bi -1.38 -1.64 0.00", "Bi 1.94 -1.57 0.08", "Bi 5.12 -1.34 -0.08", "Bi 1.39 1.65 0.00"], "nearest_slab_atoms_ang": ["Ta 2.01 2.82 -2.48", "Ta -2.01 -2.82 -2.48", "Ta -5.80 -0.09 -2.45", "Ta 5.80 0.09 -2.45", "Ta 0.85 -2.75 -2.36", "Ta -0.85 2.75 -2.36", "Ta 3.73 -2.74 -2.33", "Ta -3.73 2.74 -2.33", "Ta -2.93 -0.04 -2.30", "Ta 2.93 0.04 -2.30", "Ta 6.63 -2.68 -2.40", "Ta -6.63 2.68 -2.40", "Ta 0.00 0.00 -2.25"]}, "heaped": {"shape": "three-dimensional", "raised_atoms": 2, "distances_between_neighbours_ang": [2.81, 2.96, 3.08, 3.22, 3.3, 3.53], "each_atom's_nearest_in_the_slab_ang": ["Ta 4.64", "Ta 2.83, Ta 3.06", "Ta 2.84, Ta 2.85, Ta 3.13, Ta 3.24", "Ta 2.81, Ta 2.98, Ta 3.10", "Ta 5.06", "Ta 2.85, Ta 2.99, Ta 3.21"], "heights_over_the_clean_slab's_highest_atom_but_H_ang": [4.72, 2.44, 2.2, 2.31, 4.91, 2.37], "largest_move_of_a_slab_atom_but_H_ang": 0.18, "bader_charge_e": -1.73, "atoms'_Hirshfeld_moments_muB": [0.0, 0.0, 0.0, 0.0, 0.0, 0.0], "moment_of_the_cell_muB": 0.0, "work_function_eV": 4.44, "binding_within_the_cluster_lifted_off_and_frozen_eV": 7.52, "binding_of_that_frozen_cluster_to_the_slab_eV": 12.81, "distance_to_its_periodic_image_ang": 8.3, "atoms_from_its_middle_ang": ["Bi -0.16 0.56 1.57", "Bi 1.55 -1.09 -0.72", "Bi -3.94 -0.76 -0.96", "Bi 0.61 2.31 -0.85", "Bi -2.81 -0.34 1.75", "Bi 4.75 -0.68 -0.79"], "nearest_slab_atoms_ang": ["Ta 1.76 3.39 -3.17", "Ta 0.66 -2.23 -3.16", "Ta -5.08 -2.21 -3.12", "Ta 5.55 0.69 -3.15", "Ta -3.03 0.77 -3.18", "Ta -0.22 0.52 -3.08", "Ta 3.57 -2.17 -3.09", "Ta 2.65 0.65 -2.99", "Ta -1.25 3.30 -3.12", "Ta -2.13 -2.11 -3.11", "Ta 6.43 -2.08 -3.13", "Ta -5.94 0.60 -3.11"]}}, "lone_adatom": {"binding_against_the_free_atom_eV": {"r²SCAN+rVV10": 4.24, "RPBE": 3.61, "PBEsol": 4.42}, "in_r²SCAN+rVV10": {"each_atom's_nearest_in_the_slab_ang": ["Ta 2.86, Ta 2.86, Ta 3.20, Ta 3.24"], "heights_over_the_clean_slab's_highest_atom_but_H_ang": [2.27], "largest_move_of_a_slab_atom_but_H_ang": 0.12, "bader_charge_e": -0.52, "atoms'_Hirshfeld_moments_muB": [0.0], "moment_of_the_cell_muB": 0.0, "work_function_eV": 4.94}}, "free_atom's_unpaired_electrons": {"r²SCAN+rVV10": 3.0, "RPBE": 3.0, "PBEsol": 3.0}, "clean_slab_in_r²SCAN+rVV10": {"work_function_eV": 4.99}, "other_runs": "Those of the lone adatom, the clean slab and the other references are in this pair's record of two atoms, and each smaller cluster's in its own.", "notes_on_the_results": {"doubts": ["With 5 and 6 Bi a learned potential gave a lower structure that came too near its periodic image, such as an endless chain, so a larger cell may hold a lower and longer shape."]}, "run_times": ["search for a cluster's structures on the learned potential PET-MAD-S v1.6.0 (102 atoms): 580 s on 8 vCPUs (AMD EPYC).", "search for a cluster's structures on the learned potential PET-OMat-S v1.0.0 (102 atoms): 519 s on 8 vCPUs (AMD EPYC).", "r²SCAN+rVV10 points of a first look at a cluster (first steps chosen on PET-MAD-S v1.6.0, corrected to them), in the DFT code, 8 runs (102 atoms): 341 to 904 s each on 8 vCPUs (AMD EPYC, Intel Xeon).", "r²SCAN+rVV10 points of a first look at a cluster (first steps chosen on PET-OMat-S v1.0.0, corrected to them), in the DFT code, 7 runs (102 atoms): 336 to 865 s each on 8 vCPUs (AMD EPYC, Intel Xeon).", "r²SCAN+rVV10 points that relax a cluster (first steps chosen on PET-OMat-S v1.0.0, corrected to them), in the DFT code (102 atoms): 1,583 s on 8 vCPUs (AMD EPYC).", "r²SCAN+rVV10 points that relax a cluster (first steps chosen on PET-MAD-S v1.6.0, corrected to them), in the DFT code, 2 runs (102 atoms): 445 to 2,739 s each on 8 vCPUs (AMD EPYC 9755, Intel Xeon).", "r²SCAN+rVV10 points that relax a cluster, with the search for lower states (first steps chosen on PET-MAD-S v1.6.0, corrected to them), in the DFT code, 2 runs (102 atoms): 4,641 to 15,016 s each on 32 vCPUs (Intel Xeon).", "r²SCAN+rVV10 points that relax a cluster, with the search for lower states (first steps chosen on PET-OMat-S v1.0.0, corrected to them), in the DFT code (102 atoms): 1,654 s on 32 vCPUs (AMD EPYC).", "RPBE points that relax a cluster, with the search for lower states (first steps chosen on PET-MAD-S v1.6.0, corrected to them), in the DFT code, 2 runs (102 atoms): 975 to 1,478 s each on 32 vCPUs (AMD EPYC 9755, Intel Xeon).", "PBEsol points that relax a cluster, with the search for lower states (first steps chosen on PET-MAD-S v1.6.0, corrected to them), in the DFT code, 2 runs (102 atoms): 952 to 997 s each on 32 vCPUs (Intel Xeon).", "r²SCAN+rVV10 single points of a cluster lifted off its slab, with the search for lower states, in the DFT code, 2 runs (6 atoms): 236 to 260 s each on 8 vCPUs (AMD EPYC 9755, Intel Xeon)."]}